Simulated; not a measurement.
{"series": "Adsorption of the compounds MCl4 on hydroxylated monoclinic HfO₂(-111), with 2.3 terminal OH and 2.3 bridging OH per nm²", "what_changes": "the central atom M", "about": "These values are gathered from the members' own records, and the series may have further members that aren't given here. A pair of members is compared in the methods that have both. The methods disagree on it if two put it in opposite orders, each by more than any stated margin, and it's otherwise too close to tell if one is within that margin. Signs are counted likewise. A percentage is null where the mean size is within the margin. Agreement between methods doesn't show that they're right.", "quantities": [{"quantity": "adsorption energy, in eV", "methods_and_checks": ["Plane-wave PAW DFT, with one adsorbate in a periodic slab's cell. A learned potential proposed the poses, r²SCAN+rVV10 relaxed the best, and the other functionals took its lowest structure, which they relaxed again on metals and left as it was elsewhere, so another form may be lower in them. Each value is for the lowest structure found in which the adsorbate stays whole, counted from the clean slab and the free adsorbate, and is negative for binding. A member that reacted in every start, or in effect in its lowest structure, is missing. Reactions weren't searched for and no barrier was calculated, so a member with no remark on a lower product may be only metastable too. Members can also differ in their cell, as each one's coverage shows, and unlike surfaces in their slab's thickness and in how fully they're ended."], "members": [{"member": "SiCl4", "note": "0.8 per nm²; Cl bonded to the surface's Hf at 2.58 Å, hydrogen-bonded; the search also met a lower product of a reaction, at -2.70 eV in r²SCAN+rVV10; its class is unchecked against measurements; its own record has a doubt", "r²SCAN+rVV10": -1.46, "rev-vdW-DF2": -1.08, "RPBE-D3": -0.7, "HSE06-D3": -1.72, "ωB97M-V": -1.51}, {"member": "TiCl4", "note": "0.8 per nm²; Ti bonded to the surface's O at 1.75 Å, hydrogen-bonded, with 1 O–H bond of the slab opened; its class is unchecked against measurements", "r²SCAN+rVV10": -2.45, "rev-vdW-DF2": -1.99, "RPBE-D3": -1.87, "HSE06-D3": -2.73, "ωB97M-V": -2.6}, {"member": "GeCl4", "note": "0.8 per nm²; Cl bonded to the surface's Hf at 2.54 Å, hydrogen-bonded; the search also met a lower product of a reaction, at -2.00 eV in r²SCAN+rVV10; its class is unchecked against measurements", "r²SCAN+rVV10": -1.53, "rev-vdW-DF2": -1.11, "RPBE-D3": -0.83, "HSE06-D3": -1.65, "ωB97M-V": -1.5}, {"member": "ZrCl4", "note": "0.8 per nm²; Zr bonded to the surface's O at 1.98 Å, with 1 O–H bond of the slab opened; the search also met a lower product of a reaction, at -3.13 eV in r²SCAN+rVV10; its class is unchecked against measurements", "r²SCAN+rVV10": -3.03, "rev-vdW-DF2": -2.49, "RPBE-D3": -2.01, "HSE06-D3": -3.27, "ωB97M-V": -3.22}, {"member": "SnCl4", "note": "0.8 per nm²; Cl bonded to the surface's Hf at 2.64 Å, with 1 O–H bond of the slab opened; its class is unchecked against measurements", "r²SCAN+rVV10": -2.17, "rev-vdW-DF2": -1.72, "RPBE-D3": -1.51, "HSE06-D3": -2.28, "ωB97M-V": -2.18}, {"member": "HfCl4", "note": "0.8 per nm²; Hf bonded to the surface's O at 2.01 Å, hydrogen-bonded, with 1 Hf–Cl bond much stretched, with 1 Hf–O bond of the slab opened; the search also met a lower product of a reaction, at -3.20 eV in r²SCAN+rVV10; its class is unchecked against measurements; its own record has a doubt", "r²SCAN+rVV10": -3.18, "rev-vdW-DF2": -2.65, "RPBE-D3": -2.37, "HSE06-D3": -3.42, "ωB97M-V": -3.36}], "agreement": {"margin": 0.05, "all methods": {"on_each_member's_sign": {"agree": 6, "disagree": 0}, "on_each_pair's_order": {"agree": 14, "disagree": 1}}, "rev-vdW-DF2 against r²SCAN+rVV10": {"on_each_member's_sign": {"agree": 6, "disagree": 0}, "on_each_pair's_order": {"agree": 14, "disagree": 0, "too_close_to_tell": 1}, "mean_difference": 0.463, "mean_absolute_difference_as_percent_of_the_mean_size": 20.1, "mean_absolute_difference_in_changes_between_members_as_percent_of_their_mean_size": 8.5}, "RPBE-D3 against r²SCAN+rVV10": {"on_each_member's_sign": {"agree": 6, "disagree": 0}, "on_each_pair's_order": {"agree": 15, "disagree": 0}, "mean_difference": 0.755, "mean_absolute_difference_as_percent_of_the_mean_size": 32.8, "mean_absolute_difference_in_changes_between_members_as_percent_of_their_mean_size": 20.3}, "HSE06-D3 against r²SCAN+rVV10": {"on_each_member's_sign": {"agree": 6, "disagree": 0}, "on_each_pair's_order": {"agree": 14, "disagree": 1}, "mean_difference": -0.208, "mean_absolute_difference_as_percent_of_the_mean_size": 9.0, "mean_absolute_difference_in_changes_between_members_as_percent_of_their_mean_size": 9.5}, "ωB97M-V against r²SCAN+rVV10": {"on_each_member's_sign": {"agree": 6, "disagree": 0}, "on_each_pair's_order": {"agree": 14, "disagree": 0, "too_close_to_tell": 1}, "mean_difference": -0.0917, "mean_absolute_difference_as_percent_of_the_mean_size": 4.4, "mean_absolute_difference_in_changes_between_members_as_percent_of_their_mean_size": 12.8}}}]}